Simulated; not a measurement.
{"material": "F-43m NbRuSb(100) on P4mm BaTiO₃(100)", "family": "junctions of semiconductors and insulators", "design": {"substrate": "BaTiO3", "film": "NbRuSb", "fit": 1}, "method": "One abrupt interface between two stoichiometric slabs in vacuum, at 0 K, with the film strained to the substrate. Indices are on the axes of each space group's standard setting. Each crystal was relaxed beforehand in r²SCAN+rVV10 in VASP. The learned potential PET-MAD ranked its faces and endings, and with D3 chose the arrangement, and but for magnetic metals and some other magnets set the film's thinning and inner displacements and each slab's far face, which DFT holds as they are. r²SCAN+rVV10 in our DFT code (PAW, 480 eV, dipole correction) relaxed up to 6 Å on each side of the interface, and the same atoms of each slab alone, for up to three pairs of endings. The values are those of the pair with the highest work of separation less the cost of its two cuts, which is the potential's less what the bare slabs gain in DFT. Band edges are those of the unstrained bulk crystals in HSE06, plus any spin–orbit shift from r²SCAN in VASP, lined up by the atoms' potentials in each slab's middle, and followed to the interface along any field there.", "check_against_measurements": {"summary": "The valence offsets were compared with published measurements on 103 pairs, whatever face was measured, and the conduction offsets on 40, many of them derived from measured gaps. They were 0.91 and 0.93 eV off (root mean square). Half of the valence offsets were within 0.38 eV, but 19 missed by over 1 eV, and the worst by 3.9 eV. Sorted afterwards, those with a face that is said to be made neutral by a partly filled plane, or with a warning of a field, did no better than predicting no change, and those with a gap of over 6 eV were about 1.2 eV off. The work and the dipole are unchecked. About a fifth of the library was added after this comparison: most of its magnets, ordered alloys and semimetals, every crystal of over 24 atoms, and those with Pr, Nd or a noble gas.", "properties": {"valence offset": {"bar": "missed, with a mean error in a change of 0.92 eV, against a bar of 0.35 and 1.76 for predicting no change", "least_change_taken_as_resolved": "0.95 eV"}, "conduction offset": {"bar": "missed, with a mean error in a change of 0.70 eV, against a bar of 0.35 and 1.42 for predicting no change", "least_change_taken_as_resolved": "0.95 eV"}}}, "known_limit": "Our DFT code often warns that a k-mesh, which is shifted off Γ, lacks the crystal's symmetry. For 107 bulk crystals with that warning, the HSE06 gaps were within 0.1 eV of VASP's. Its effect on the slabs is untested.", "warnings": ["Nothing tests how far the two crystals would react in time, or whether this interface could be grown. Other faces, endings or oxygen contents can give very different values."], "caution": "Some of these results are doubtful; see the notes after them.", "substrate": {"formula": "BaTiO3", "space_group": "P4mm", "lattice_lengths_A": [3.976, 3.976, 4.038], "face": "(100)", "cells_in_the_ending": 1, "outer_planes_before_relaxing": "TiO₂, BaO at 2.0 Å", "on_the_relaxed_bare_face": "each element's outermost atom lies at a depth of 0.0 Å for O, 0.1 Å for Ti and 1.9 Å for Ba", "hse06_gap_eV": 3.28, "r2scan_rvv10_gap_without_spin_orbit_coupling_eV": 2.21, "spin_orbit_coupling_included": true, "bare_ionisation_energy_eV": 7.46, "bare_electron_affinity_eV": 4.17}, "film": {"formula": "NbRuSb", "space_group": "F-43m", "lattice_lengths_A": [6.15, 6.15, 6.15], "face": "(100)", "cells_in_the_ending": 2, "outer_planes_before_relaxing": "Ru, Nb₂Sb₂ at 1.5 Å", "on_the_relaxed_bare_face": "each element's outermost atom lies at a depth of 0.0 Å for Ru, 1.0 Å for Sb and 1.2 Å for Nb", "note": "The lattice lengths are the unstrained crystal's, and the bare levels the strained film's.", "hse06_gap_eV": 0.99, "r2scan_rvv10_gap_without_spin_orbit_coupling_eV": 0.56, "spin_orbit_coupling_included": true, "bare_ionisation_energy_eV": 4.65, "bare_electron_affinity_eV": 3.66}, "fit": "4 cells of NbRuSb(100) on 5 of BaTiO₃(100), with [01-1] along [02-1], in 80.3 Å² and 221 atoms; the film is strained by +3.8% and +2.2% in the plane and −2.3% along its normal", "values": {"valence_offset_eV": 2.71, "conduction_offset_eV": 0.42, "work_of_separation_J_per_m2": 1.56, "shortest_distance_across_A": 1.94, "interface_dipole_eV": -0.09, "alignment": "staggered (type II), with the lower conduction edge in BaTiO₃ and the higher valence edge in NbRuSb"}, "standard_errors": {}, "definitions": {"valence_offset_eV": "The film's valence edge less the substrate's.", "conduction_offset_eV": "The film's conduction edge less the substrate's.", "work_of_separation_J_per_m2": "The energy to part the interface into two relaxed slabs, with the film still strained.", "shortest_distance_across_A": "The shortest distance between an atom of the substrate and one of the film.", "interface_dipole_eV": "How far joining raises the film's levels against the substrate's, from where a common vacuum level puts them."}, "search": ["the learned potential PET-MAD, with D3's dispersion, relaxed 32 placings of 2 pairs of endings, and has a work of separation of 1.58 J/m² for this one", "BaTiO₃ ends, before relaxing and in one cell of its face, in TiO₂, BaO at 2.0 Å", "NbRuSb(100) is made neutral by a partly filled outer plane, and ends, before relaxing and in 2 cells of its face, in Ru, Nb₂Sb₂ at 1.5 Å"], "other_endings": ["in the same DFT with BaTiO₃ ending in BaO, TiO₂ at 2.0 Å, which ranks 0.76 J/m² behind: valence offset +1.55 eV, conduction offset −0.74 eV, dipole +2.37 eV and work of separation 0.80 J/m², with a bare ionisation energy of 3.83 eV for BaTiO₃ and Ru–O nearest across (its joined cell's furthest atom, of Ru, moved 0.60 Å; less sure, for next to no gap in the joined cell and states deep in a bare slab's gap)"], "bonding": "shortest distance across 1.94 Å (Nb–O, the film's atom first); contacts within 1.17 times their covalent radii and 0.7 Å of both atoms' shortest: Nb–O 2.5 per nm² at 1.94–1.96 Å, Ru–O 2.5 per nm² at 2.02–2.04 Å, Ru–Ti 1.2 per nm² at 2.59 Å, Sb–Ti 5.0 per nm² at 3.15–3.48 Å, Nb–Ti 1.2 per nm² at 3.36 Å", "structure": {"cell_A": [[-7.952, 4.038, 0.0], [-3.976, -8.076, 0.0], [0.0, 0.0, 57.6]], "symbols": "Ba O Ti O O Ba O Ti O O Ba O Ti O O Ba O Ti O O Ba O Ti O O Ba O Ti O O Ba O Ti O O Ba O Ti O O Ba O Ti O O Ba O Ti O O Ba O Ti O O Ba O Ti O O Ba O Ti O O Ba O Ti O O Ba O Ti O O Ba O Ti O O Ba O Ti O O Ba O Ti O O Ba O Ti O O Ba O Ti O O Ba O Ti O O Ba O Ti O O Ba O Ti O O Ba O Ti O O Ba O Ti O O Ru Nb Sb Nb Sb Ru Ru Nb Sb Nb Sb Ru Ru Nb Sb Nb Sb Ru Ru Nb Sb Nb Sb Ru Ru Nb Sb Nb Sb Ru Ru Nb Sb Nb Sb Ru Ru Nb Sb Nb Sb Ru Ru Nb Sb Nb Sb Ru Ru Nb Sb Nb Sb Ru Ru Nb Sb Nb Sb Ru Ru Nb Sb Nb Sb Ru Ru Nb Sb Nb Sb Ru Ru Nb Sb Nb Sb Ru Ru Nb Sb Nb Sb Ru Ru Nb Sb Nb Sb Ru Ru Nb Sb Nb Sb Ru", "substrate_atoms": 125, "positions_from_the_learned_potential_A": [[-7.94, -4.02, 7.31], [-5.97, -2.07, 7.27], [-5.95, -1.96, 9.16], [-5.97, -0.07, 9.17], [-7.96, -2.06, 9.18], [-7.95, -4.02, 11.22], [-5.97, -2.07, 11.21], [-5.96, -1.95, 13.18], [-5.96, -0.08, 13.18], [-7.95, -2.06, 13.18], [-7.95, -4.03, 15.17], [-5.96, -2.06, 15.17], [-5.96, -1.95, 17.15], [-5.96, -0.08, 17.15], [-7.95, -2.06, 17.15], [-7.95, -4.03, 19.14], [-5.96, -2.06, 19.14], [-6.02, -1.98, 21.08], [-5.95, -0.08, 21.15], [-7.92, -2.06, 21.14], [-8.01, -4.11, 23.07], [-5.94, -2.07, 23.16], [-6.34, -2.29, 25.04], [-5.94, -0.12, 25.05], [-8.13, -2.21, 25.07], [-7.94, 0.02, 7.31], [-5.97, 1.97, 7.27], [-5.95, 2.07, 9.16], [-9.94, -4.11, 9.17], [-7.96, 1.98, 9.18], [-7.95, 0.01, 11.22], [-5.97, 1.97, 11.21], [-5.96, 2.09, 13.18], [-9.94, -4.12, 13.18], [-7.95, 1.97, 13.18], [-7.95, 0.01, 15.17], [-5.96, 1.97, 15.17], [-5.96, 2.09, 17.15], [-9.94, -4.12, 17.15], [-7.95, 1.97, 17.15], [-7.95, 0.01, 19.14], [-5.96, 1.97, 19.14], [-5.99, 2.06, 21.04], [-9.92, -4.14, 21.13], [-7.91, 1.96, 21.17], [-7.92, 0.02, 23.08], [-5.93, 2.05, 23.28], [-5.89, 1.82, 25.15], [-9.68, -4.62, 26.18], [-7.86, 1.97, 25.13], [-3.97, -4.02, 7.31], [-2.0, -2.07, 7.27], [-1.97, -1.96, 9.16], [-1.99, -0.07, 9.17], [-3.98, -2.06, 9.18], [-3.97, -4.02, 11.22], [-1.99, -2.07, 11.21], [-1.99, -1.95, 13.18], [-1.99, -0.08, 13.18], [-3.98, -2.06, 13.18], [-3.98, -4.03, 15.17], [-1.99, -2.06, 15.17], [-1.99, -1.95, 17.15], [-1.99, -0.08, 17.15], [-3.98, -2.06, 17.15], [-3.98, -4.03, 19.14], [-1.99, -2.06, 19.14], [-2.03, -1.96, 21.07], [-1.96, -0.1, 21.13], [-3.94, -2.07, 21.14], [-4.01, -4.03, 23.1], [-2.04, -2.03, 23.21], [-1.73, -1.87, 25.08], [-1.92, -0.01, 24.98], [-3.12, -2.04, 26.37], [-3.97, 0.02, 7.31], [-5.97, -6.11, 7.27], [-5.95, -6.0, 9.16], [-5.97, -4.11, 9.17], [-3.98, 1.98, 9.18], [-3.97, 0.01, 11.22], [-5.97, -6.1, 11.21], [-5.96, -5.99, 13.18], [-5.96, -4.12, 13.18], [-3.98, 1.97, 13.18], [-3.98, 0.01, 15.17], [-5.96, -6.1, 15.17], [-5.96, -5.99, 17.15], [-5.96, -4.12, 17.15], [-3.98, 1.97, 17.15], [-3.98, 0.01, 19.14], [-5.96, -6.1, 19.14], [-5.99, -6.0, 21.08], [-5.97, -4.12, 21.13], [-3.97, 1.95, 21.15], [-3.99, -0.05, 23.1], [-5.92, -6.09, 23.08], [-6.06, -6.14, 24.98], [-5.94, -4.09, 25.05], [-3.88, 1.91, 25.01], [-3.97, -8.06, 7.31], [-9.95, -2.07, 7.27], [-9.92, -1.96, 9.16], [-9.94, -0.07, 9.17], [-3.98, -6.1, 9.18], [-3.97, -8.06, 11.22], [-9.94, -2.07, 11.21], [-9.94, -1.95, 13.18], [-9.94, -0.08, 13.18], [-3.98, -6.1, 13.18], [-3.98, -8.06, 15.17], [-9.94, -2.06, 15.17], [-9.94, -1.95, 17.15], [-9.94, -0.08, 17.15], [-3.98, -6.1, 17.15], [-3.98, -8.06, 19.14], [-9.94, -2.06, 19.14], [-9.98, -1.95, 21.09], [-9.92, -0.08, 21.14], [-3.95, -6.09, 21.13], [-11.89, -4.03, 23.08], [-9.95, -2.08, 23.12], [-9.97, -1.68, 25.03], [-9.91, 0.05, 24.98], [-3.9, -6.16, 25.01], [-9.37, 1.11, 50.33], [-10.29, -0.74, 49.07], [-3.62, -1.82, 49.34], [-6.48, -3.11, 49.07], [-7.17, -0.0, 49.35], [-4.41, -3.94, 47.68], [-2.42, 0.1, 47.7], [-7.38, 0.09, 46.22], [-6.4, -2.94, 46.17], [-3.43, -1.92, 46.22], [-10.36, -0.91, 46.17], [-9.38, 1.1, 44.71], [-5.4, -0.92, 44.71], [-10.37, -0.92, 43.2], [-3.42, -1.93, 43.2], [-8.39, 3.12, 43.2], [-5.4, -5.97, 43.2], [-4.41, -3.95, 41.71], [-2.42, 0.09, 41.71], [-7.39, 0.09, 40.2], [-8.39, 3.12, 40.19], [-3.42, -1.93, 40.2], [-10.37, -0.92, 40.19], [-9.38, 1.1, 38.7], [-5.4, -0.92, 38.7], [-4.41, 1.1, 37.2], [-3.42, -1.93, 37.19], [-6.4, -2.94, 37.2], [-5.4, -5.97, 37.19], [-4.41, -3.95, 35.7], [-2.42, 0.09, 35.7], [-7.39, 0.09, 34.19], [-8.39, 3.12, 34.18], [-3.42, -1.93, 34.19], [-10.37, -0.92, 34.18], [-9.38, 1.1, 32.69], [-5.4, -0.92, 32.69], [-4.41, 1.12, 31.2], [-3.42, -1.94, 31.19], [-6.41, -2.93, 31.18], [-5.39, -5.94, 31.22], [-4.41, -3.91, 29.65], [-2.45, 0.11, 29.75], [-5.41, -5.94, 28.3], [-6.52, -2.99, 28.12], [-3.66, -1.78, 28.16], [-10.35, -0.92, 28.13], [-5.71, -0.68, 27.0], [-7.38, -4.95, 50.33], [-4.33, 1.28, 49.07], [-9.59, -3.84, 49.34], [-8.46, 2.95, 49.07], [-5.18, -6.06, 49.35], [-6.39, 2.11, 47.68], [-8.38, -1.92, 47.7], [-5.39, -5.97, 46.22], [-8.39, 3.11, 46.17], [-9.4, -3.94, 46.22], [-4.4, 1.11, 46.17], [-7.39, -4.96, 44.71], [-11.37, -2.94, 44.71], [-4.41, 1.1, 43.2], [-9.38, -3.95, 43.2], [-6.4, -2.94, 43.2], [-7.39, 0.09, 43.2], [-6.4, 2.11, 41.71], [-8.39, -1.93, 41.71], [-5.4, -5.96, 40.2], [-6.4, -2.94, 40.19], [-9.38, -3.95, 40.2], [-4.41, 1.1, 40.19], [-7.39, -4.96, 38.7], [-11.37, -2.94, 38.7], [-10.37, -0.92, 37.2], [-9.38, -3.95, 37.19], [-8.39, 3.12, 37.2], [-7.39, 0.09, 37.19], [-6.4, 2.11, 35.7], [-8.39, -1.93, 35.7], [-5.4, -5.96, 34.19], [-6.4, -2.94, 34.18], [-9.38, -3.95, 34.19], [-4.41, 1.1, 34.18], [-7.39, -4.96, 32.69], [-11.37, -2.94, 32.69], [-10.37, -0.91, 31.18], [-9.38, -3.94, 31.17], [-8.4, 3.13, 31.2], [-7.38, 0.09, 31.21], [-6.41, 2.15, 29.68], [-8.41, -1.93, 29.71], [-7.49, 0.08, 28.3], [-0.55, -0.99, 28.2], [-9.59, -4.03, 28.05], [-4.31, 1.26, 28.17], [-3.75, -6.87, 26.9]], "relaxed_positions_A": [[-7.94, -4.02, 7.31], [-5.97, -2.07, 7.27], [-5.95, -1.96, 9.16], [-5.97, -0.07, 9.17], [-7.96, -2.06, 9.18], [-7.95, -4.02, 11.22], [-5.97, -2.07, 11.21], [-5.96, -1.95, 13.18], [-5.96, -0.08, 13.18], [-7.95, -2.06, 13.18], [-7.95, -4.03, 15.17], [-5.96, -2.06, 15.17], [-5.96, -1.95, 17.15], [-5.96, -0.08, 17.15], [-7.95, -2.06, 17.15], [-7.95, -4.03, 19.14], [-5.96, -2.06, 19.14], [-5.98, -1.97, 21.11], [-5.97, -0.08, 21.15], [-7.95, -2.07, 21.15], [-8.0, -4.11, 23.09], [-5.95, -2.1, 23.15], [-6.33, -2.26, 25.07], [-5.94, -0.18, 25.01], [-8.12, -2.19, 25.09], [-7.94, 0.02, 7.31], [-5.97, 1.97, 7.27], [-5.95, 2.07, 9.16], [-9.94, -4.11, 9.17], [-7.96, 1.98, 9.18], [-7.95, 0.01, 11.22], [-5.97, 1.97, 11.21], [-5.96, 2.09, 13.18], [-9.94, -4.12, 13.18], [-7.95, 1.97, 13.18], [-7.95, 0.01, 15.17], [-5.96, 1.97, 15.17], [-5.96, 2.09, 17.15], [-9.94, -4.12, 17.15], [-7.95, 1.97, 17.15], [-7.95, 0.01, 19.14], [-5.96, 1.97, 19.14], [-5.95, 2.06, 21.07], [-9.94, -4.15, 21.13], [-7.96, 1.96, 21.16], [-7.93, 0.02, 23.09], [-5.94, 2.03, 23.24], [-5.91, 1.8, 25.14], [-9.71, -4.59, 26.13], [-7.84, 1.94, 25.14], [-3.97, -4.02, 7.31], [-2.0, -2.07, 7.27], [-1.97, -1.96, 9.16], [-1.99, -0.07, 9.17], [-3.98, -2.06, 9.18], [-3.97, -4.02, 11.22], [-1.99, -2.07, 11.21], [-1.99, -1.95, 13.18], [-1.99, -0.08, 13.18], [-3.98, -2.06, 13.18], [-3.98, -4.03, 15.17], [-1.99, -2.06, 15.17], [-1.99, -1.95, 17.15], [-1.99, -0.08, 17.15], [-3.98, -2.06, 17.15], [-3.98, -4.03, 19.14], [-1.99, -2.06, 19.14], [-1.99, -1.95, 21.1], [-1.97, -0.09, 21.13], [-3.97, -2.08, 21.14], [-4.01, -4.03, 23.11], [-2.04, -2.02, 23.21], [-1.76, -1.86, 25.11], [-1.9, -0.03, 24.98], [-3.27, -2.02, 26.25], [-3.97, 0.02, 7.31], [-5.97, -6.11, 7.27], [-5.95, -6.0, 9.16], [-5.97, -4.11, 9.17], [-3.98, 1.98, 9.18], [-3.97, 0.01, 11.22], [-5.97, -6.1, 11.21], [-5.96, -5.99, 13.18], [-5.96, -4.12, 13.18], [-3.98, 1.97, 13.18], [-3.98, 0.01, 15.17], [-5.96, -6.1, 15.17], [-5.96, -5.99, 17.15], [-5.96, -4.12, 17.15], [-3.98, 1.97, 17.15], [-3.98, 0.01, 19.14], [-5.96, -6.1, 19.14], [-5.96, -6.0, 21.1], [-5.98, -4.13, 21.12], [-3.99, 1.94, 21.14], [-3.98, -0.05, 23.11], [-5.91, -6.11, 23.07], [-6.05, -6.1, 24.98], [-5.94, -4.12, 25.05], [-3.9, 1.89, 24.99], [-3.97, -8.06, 7.31], [-9.95, -2.07, 7.27], [-9.92, -1.96, 9.16], [-9.94, -0.07, 9.17], [-3.98, -6.1, 9.18], [-3.97, -8.06, 11.22], [-9.94, -2.07, 11.21], [-9.94, -1.95, 13.18], [-9.94, -0.08, 13.18], [-3.98, -6.1, 13.18], [-3.98, -8.06, 15.17], [-9.94, -2.06, 15.17], [-9.94, -1.95, 17.15], [-9.94, -0.08, 17.15], [-3.98, -6.1, 17.15], [-3.98, -8.06, 19.14], [-9.94, -2.06, 19.14], [-9.95, -1.94, 21.11], [-9.94, -0.09, 21.15], [-3.96, -6.1, 21.12], [-11.89, -4.03, 23.1], [-9.95, -2.09, 23.14], [-9.98, -1.68, 25.05], [-9.93, 0.06, 24.96], [-3.91, -6.14, 25.01], [-9.38, 1.18, 50.32], [-10.3, -0.67, 49.07], [-3.63, -1.75, 49.34], [-6.48, -3.04, 49.06], [-7.18, 0.07, 49.34], [-4.41, -3.87, 47.67], [-2.42, 0.17, 47.69], [-7.38, 0.16, 46.21], [-6.41, -2.87, 46.16], [-3.44, -1.84, 46.21], [-10.37, -0.84, 46.16], [-9.38, 1.17, 44.7], [-5.41, -0.84, 44.7], [-10.38, -0.84, 43.2], [-3.42, -1.85, 43.19], [-8.39, 3.19, 43.2], [-5.41, -5.89, 43.19], [-4.41, -3.87, 41.7], [-2.43, 0.16, 41.7], [-7.4, 0.17, 40.19], [-8.39, 3.19, 40.19], [-3.42, -1.85, 40.19], [-10.38, -0.85, 40.19], [-9.38, 1.17, 38.69], [-5.41, -0.84, 38.69], [-4.41, 1.18, 37.19], [-3.42, -1.85, 37.18], [-6.4, -2.86, 37.19], [-5.41, -5.89, 37.18], [-4.41, -3.87, 35.69], [-2.43, 0.16, 35.69], [-7.4, 0.17, 34.18], [-8.39, 3.19, 34.18], [-3.42, -1.85, 34.18], [-10.38, -0.85, 34.18], [-9.38, 1.17, 32.68], [-5.41, -0.84, 32.68], [-4.42, 1.19, 31.19], [-3.42, -1.87, 31.18], [-6.41, -2.86, 31.17], [-5.39, -5.86, 31.21], [-4.41, -3.83, 29.64], [-2.44, 0.17, 29.76], [-5.45, -5.89, 28.28], [-6.53, -2.97, 28.14], [-3.65, -1.75, 28.14], [-10.34, -0.86, 28.14], [-5.67, -0.63, 26.98], [-7.39, -4.87, 50.32], [-4.33, 1.35, 49.07], [-9.59, -3.77, 49.34], [-8.47, 3.02, 49.06], [-5.19, -5.99, 49.34], [-6.4, 2.19, 47.67], [-8.39, -1.85, 47.69], [-5.39, -5.9, 46.21], [-8.39, 3.19, 46.16], [-9.4, -3.86, 46.21], [-4.4, 1.18, 46.16], [-7.4, -4.88, 44.7], [-11.37, -2.86, 44.7], [-4.41, 1.18, 43.2], [-9.38, -3.87, 43.19], [-6.4, -2.86, 43.2], [-7.4, 0.16, 43.19], [-6.4, 2.18, 41.7], [-8.39, -1.85, 41.7], [-5.41, -5.89, 40.19], [-6.4, -2.86, 40.19], [-9.38, -3.87, 40.19], [-4.41, 1.17, 40.19], [-7.4, -4.88, 38.69], [-11.37, -2.86, 38.69], [-10.38, -0.84, 37.19], [-9.38, -3.87, 37.18], [-8.39, 3.19, 37.19], [-7.4, 0.16, 37.18], [-6.4, 2.18, 35.69], [-8.39, -1.85, 35.69], [-5.41, -5.89, 34.18], [-6.4, -2.86, 34.18], [-9.38, -3.87, 34.18], [-4.41, 1.17, 34.18], [-7.4, -4.88, 32.68], [-11.37, -2.86, 32.68], [-10.37, -0.85, 31.16], [-9.38, -3.88, 31.15], [-8.4, 3.19, 31.19], [-7.39, 0.18, 31.19], [-6.42, 2.22, 29.67], [-8.4, -1.85, 29.72], [-7.49, 0.1, 28.23], [-0.59, -0.97, 28.19], [-9.61, -3.98, 28.0], [-4.3, 1.31, 28.19], [-3.78, -6.83, 26.9]], "largest_force_eV_per_A": 0.056}, "notes_on_the_results": {"warnings": ["The slab of BaTiO₃ carries a field, by which its levels are put 0.23 eV lower at the interface than in its middle. The values are less sure for that.", "The slab of NbRuSb carries a field, by which its levels are put 0.18 eV higher at the interface than in its middle. The values are less sure for that.", "Alone, the slab of NbRuSb has states deep in its gap, as a face that isn't fully reconstructed does. Its bare levels, the dipole and the work may therefore be far from a real surface's, and so may the line-up where the crystals hardly bond.", "The joined cell has rearranged, moving an atom of O in BaTiO₃ by 1.3 Å, and another search could end elsewhere.", "The crystals have begun to react or mix, and the values include that. These atoms have lost at least half of their shortest bonds to their own crystal, and are bonded to the other: 1 O of BaTiO₃ (from Ti to Nb)."]}, "run_times": ["structure search with the learned potential PET-MAD and D3 (221 atoms): 517 s on 16 vCPUs (AMD EPYC).", "r²SCAN+rVV10 potentials and edges of a bulk crystal in our DFT code, 2 runs (3 to 5 atoms): 7 s each on 16 vCPUs (Intel Xeon).", "HSE06 band edges of a bulk crystal in our DFT code, 2 runs (3 to 5 atoms): 9 to 14 s each on 16 vCPUs (AMD EPYC, Intel Xeon).", "r²SCAN+rVV10 relaxation of a slab in our DFT code, 5 runs (96 to 221 atoms): 70 to 1,170 s each on 16 vCPUs (AMD EPYC, Intel Xeon).", "r²SCAN+rVV10 single point of a slab in our DFT code, 2 runs (221 atoms): 506 to 697 s each on 60 vCPUs (AMD EPYC).", "r²SCAN+rVV10 single point of a slab in our DFT code, 3 runs (96 to 125 atoms): 90 to 210 s each on 16 vCPUs (AMD EPYC)."]}